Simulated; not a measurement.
{"property": "segregation of a dopant, solute or vacancy to a planar fault", "host": "C", "host_structure": "diamond-cubic", "fault": "intrinsic stacking fault on (1 1 1)", "guest": "interstitial Cu, at a charge of +1", "series": ["Interstitials at the intrinsic stacking fault on (1 1 1) in diamond-cubic C"], "definition": "A segregation energy is that of the cell with the guest at a site, less that with it at the reference, 9.3 Å from the fault's middle. A negative one means that the fault binds the guest. The cell has a uniform background of opposite charge, and no free carriers. The record is for this charge alone, which needn't be the stable one.", "method": "r²SCAN in VASP 6.6.1, with plane waves and PAW, in a fixed periodic cell of 264 sites, in which the faults lie 23 Å apart and the guest 8.7 Å from its images. The learned potential PET-MAD, which knows no charge, relaxed 24 starts, in the empty spheres and bonds near the fault and far from it. r²SCAN relaxed every atom from 15 starts, among them the potential's lowest forms, shaken and without symmetry. It took the PAW files C and Cu, and our own optimiser moved the atoms. Any Bader charges are critic2's, on VASP's grid, and any moments are within the PAW spheres. The plane waves had a cutoff of 500 eV, with Gaussian smearing of 0.01 eV, and energies are taken to zero width. The k-mesh was 3×3×1, shifted off Γ. Each final structure was run with and without spin, unless it had closed shells and a gap of over 0.4 eV, and the lower state kept. HSE06 and PBEsol repeated the main sites as single points on r²SCAN's structures, at 500 and 500 eV. The structures were scaled by 0.998 for PBEsol, which brings the pure host to that functional's own volume. HSE06 began from r²SCAN's spin, at the one k-point (¼, ¼, ¼) and with a coarser grid for the orbitals, and its energies add r²SCAN's change from those to its own mesh and grid. There is no spin–orbit coupling, and no vibration or temperature. Neighbours are listed out to 1.88 Å, or to 1.22 times the nearest one's distance if that is more. The clean fault's and the perfect crystal's values are from smaller cells, with their own meshes and cutoffs. VASP's warning BRMIX is harmless where it comes from starting a charged cell with neutral atoms' densities.", "known_errors": "No segregation energy has been checked against a measurement. Wider or longer cells moved ten guests' energies by 0.003 eV (3%) on average, and at most by 0.019. A search with about three times the starts, and harder shakes, changed one of 32 cases drawn at random by over 0.01 eV: an interstitial H, by 0.08. None of those guests had a lone pair. Any checks and tests that are quoted were made in another program, our DFT code, on like cells. On 33 cases in semiconductors, the two programs' segregation energies differed on average by 0.005 eV (2%) in r²SCAN and 0.004 (2%) in HSE06, and at most by 0.04 of 1.5 eV.", "segregation_energy_on_the_lowest_site_found_in_the_fault's_own_layers_eV": {"r2SCAN": -1.18, "HSE06": -1.34, "PBEsol": -1.199}, "agreement": "The methods agree on the sign. They span 0.16, or 13% of their mean size.", "sites": [{"height_ang": 1.05, "segregation_energy_eV": {"r2SCAN": -1.18, "HSE06": -1.34, "PBEsol": -1.199}, "r2SCAN": {"neighbours_ang": "6 C at 1.801, 3 C at 2.051, 3 C at 2.062", "bader_charge_e": 0.8, "gap_on_a_mesh_that_misses_the_band_edges_eV": 4.28}}, {"height_ang": 2.56, "segregation_energy_eV": {"r2SCAN": 0.069}, "r2SCAN": {"neighbours_ang": "3 C at 1.708, 3 C at 1.812, 1 C at 1.910, 3 C at 2.074", "bader_charge_e": 0.7, "gap_on_a_mesh_that_misses_the_band_edges_eV": 3.89}}, {"height_ang": 2.94, "segregation_energy_eV": {"r2SCAN": 0.043}, "r2SCAN": {"neighbours_ang": "1 C at 1.710, 1 C at 1.735, 1 C at 1.740, 1 C at 1.777, 1 C at 1.861, 1 C at 1.868, 2 C at 1.925, 1 C at 1.978, 1 C at 1.985", "bader_charge_e": 0.8, "gap_on_a_mesh_that_misses_the_band_edges_eV": 4.05}}, {"height_ang": 3.3, "segregation_energy_eV": {"r2SCAN": 0.0}, "r2SCAN": {"neighbours_ang": "1 C at 1.716, 1 C at 1.743, 1 C at 1.750, 1 C at 1.756, 1 C at 1.872, 1 C at 1.884, 1 C at 1.893, 1 C at 1.948, 1 C at 1.956, 1 C at 1.967", "bader_charge_e": 0.8, "gap_on_a_mesh_that_misses_the_band_edges_eV": 3.99}}, {"height_ang": 5.01, "segregation_energy_eV": {"r2SCAN": 0.022}, "r2SCAN": {"neighbours_ang": "1 C at 1.706, 1 C at 1.743, 1 C at 1.750, 1 C at 1.769, 1 C at 1.861, 1 C at 1.870, 1 C at 1.898, 1 C at 1.949, 1 C at 1.976, 1 C at 1.985", "bader_charge_e": 0.8, "gap_on_a_mesh_that_misses_the_band_edges_eV": 3.89}}, {"height_ang": -9.31, "role": "the reference", "stands_at_eV": 0.0, "r2SCAN": {"neighbours_ang": "1 C at 1.703, 1 C at 1.716, 1 C at 1.735, 1 C at 1.769, 1 C at 1.789, 1 C at 1.812", "bader_charge_e": 0.7, "gap_on_a_mesh_that_misses_the_band_edges_eV": 2.47}}, {"height_ang": -9.45, "segregation_energy_eV": {"r2SCAN": 0.019}, "r2SCAN": {"neighbours_ang": "1 C at 1.708, 1 C at 1.744, 1 C at 1.754, 1 C at 1.760, 1 C at 1.866, 1 C at 1.880, 1 C at 1.889, 1 C at 1.957, 1 C at 1.965, 1 C at 1.978", "bader_charge_e": 0.8, "gap_on_a_mesh_that_misses_the_band_edges_eV": 3.77}}, {"height_ang": -11.18, "segregation_energy_eV": {"r2SCAN": 0.019}, "r2SCAN": {"neighbours_ang": "1 C at 1.706, 1 C at 1.731, 1 C at 1.742, 1 C at 1.800, 1 C at 1.839, 1 C at 1.853, 1 C at 1.919, 1 C at 1.937, 1 C at 1.998, 1 C at 2.011", "bader_charge_e": 0.8, "gap_on_a_mesh_that_misses_the_band_edges_eV": 3.68}}], "clean_fault_r2SCAN": {"energy_mJ_per_m2": 287, "expansion_along_the_normal_ang": 0.058, "volume_for_each_site_ang3": 5.66}, "perfect_crystal_r2SCAN": {"space_group": "Fd-3m (227)", "unstrained_cell_to_which_the_indices_refer": {"a_ang": 3.561, "b_ang": 3.561, "c_ang": 3.561, "alpha": 90.0, "beta": 90.0, "gamma": 90.0}, "bulk_modulus_at_fixed_shape_and_sites_GPa": 452, "unstrained_gap_on_its_own_denser_mesh_eV": 4.36}, "structures_r2SCAN": {"about": "The atoms are those nearest the guest, in Å from it, with z along the fault's normal.", "cell_ang": [[7.554, -4.361, 0.0], [0.0, 8.722, 0.0], [0.0, 0.0, 22.672]], "at_a_height_of_1.05_ang": ["Cu 0.000 0.000 0.000", "C -1.356 -0.783 0.886", "C 1.355 -0.783 0.887", "C -0.001 1.566 0.886", "C -1.355 -0.782 -0.897", "C 1.354 -0.782 -0.898", "C -0.001 1.564 -0.897", "C 1.318 0.761 1.375", "C -0.001 -1.523 1.374", "C -1.320 0.761 1.374", "C 1.316 0.760 -1.394", "C -0.001 -1.520 -1.394", "C -1.317 0.760 -1.394"], "at_the_reference": ["Cu 0.000 0.000 0.000", "C -0.405 -1.262 -1.068", "C -0.580 0.251 1.595", "C -0.462 -1.229 1.134", "C 0.980 1.242 -0.792", "C 1.050 1.200 0.811", "C 0.942 -0.541 -1.450", "C -1.644 1.040 -0.752", "C -1.717 1.038 0.885", "C -1.670 -0.448 -1.361", "C -0.363 1.834 -1.284", "C 0.862 -1.890 1.404", "C 2.109 -1.128 0.807", "C 2.173 0.343 1.332", "C 2.152 -1.174 -0.779"]}, "run_times": ["r²SCAN relaxation of the perfect crystal, in VASP (2 atoms): 87 s on 16 vCPUs (AMD EPYC).", "r²SCAN relaxation of a fault, with single points of it and of the perfect crystal, in VASP (22 atoms): 213 s on 32 vCPUs (AMD EPYC).", "a search of a guest's sites and forms on the learned potential PET-MAD (264 atoms): 367 s on 16 vCPUs (AMD EPYC).", "r²SCAN runs of the wide cell without a guest, in VASP, 2 runs (264 atoms): 1,077 to 15,160 s each on 32 vCPUs (AMD EPYC).", "r²SCAN relaxation and single point of a guest at one site, in VASP, 15 runs (265 atoms): 8,923 to 22,011 s each on 32 vCPUs (AMD EPYC, Intel Xeon).", "HSE06 single points on r²SCAN's structures, in VASP, 2 runs (265 atoms): 1,674 to 2,544 s each on 32 vCPUs (AMD EPYC).", "PBEsol search for the perfect crystal's volume, in VASP (2 atoms): 15 s on 16 vCPUs (AMD EPYC).", "PBEsol single points on r²SCAN's structures, in VASP, 2 runs (265 atoms): 809 to 846 s each on 32 vCPUs (AMD EPYC)."]}